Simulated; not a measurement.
{"series": "Adsorption of NHx on α-cristobalite SiO₂(101) with 4.9 OCH₃ per nm²", "what_changes": "the number of H", "about": "These values are gathered from the members' own records, and the series may have further members that aren't given here. A pair of members is compared in the methods that have both. The methods disagree on it if two put it in opposite orders, each by more than any stated margin, and it's otherwise too close to tell if one is within that margin. Signs are counted likewise. A percentage is null where the mean size is within the margin. Agreement between methods doesn't show that they're right.", "quantities": [{"quantity": "adsorption energy, in eV", "methods_and_checks": ["Plane-wave PAW DFT, with one adsorbate in a periodic slab's cell. A learned potential proposed the poses, r²SCAN+rVV10 relaxed the best, and the other functionals took its lowest structure, which they relaxed again on metals and left as it was elsewhere, so another form may be lower in them. Each value is for the lowest structure found in which the adsorbate stays whole, counted from the clean slab and the free adsorbate, and is negative for binding. A member that reacted in every start, or in effect in its lowest structure, is missing. Reactions weren't searched for and no barrier was calculated, so a member with no remark on a lower product may be only metastable too. Members can also differ in their cell, as each one's coverage shows, and unlike surfaces in their slab's thickness and in how fully they're ended."], "members": [{"member": "N", "note": "0.6 per nm²; no bond to the surface; the search also met a lower product of a reaction, at -3.38 eV in r²SCAN+rVV10; its class is unchecked against measurements", "r²SCAN+rVV10": -0.09, "rev-vdW-DF2": -0.09, "RPBE-D3": -0.08, "HSE06-D3": -0.06, "ωB97M-V": -0.08}, {"member": "NH2", "note": "0.6 per nm²; hydrogen-bonded; the search also met a lower product of a reaction, at -1.10 eV in r²SCAN+rVV10; its class is unchecked against measurements", "r²SCAN+rVV10": -0.33, "rev-vdW-DF2": -0.26, "RPBE-D3": -0.29, "HSE06-D3": -0.27, "ωB97M-V": -0.31}, {"member": "NH3", "note": "0.6 per nm²; hydrogen-bonded; the search also met a lower product of a reaction, at -0.89 eV in r²SCAN+rVV10; its class is unchecked against measurements; its own record has a doubt", "r²SCAN+rVV10": -0.29, "rev-vdW-DF2": -0.25, "RPBE-D3": -0.27, "HSE06-D3": -0.29, "ωB97M-V": -0.28}], "agreement": {"margin": 0.05, "all methods": {"on_each_member's_sign": {"agree": 3, "disagree": 0}, "on_each_pair's_order": {"agree": 2, "disagree": 0, "too_close_to_tell": 1}}, "rev-vdW-DF2 against r²SCAN+rVV10": {"on_each_member's_sign": {"agree": 3, "disagree": 0}, "on_each_pair's_order": {"agree": 2, "disagree": 0, "too_close_to_tell": 1}, "mean_difference": 0.0367, "mean_absolute_difference_as_percent_of_the_mean_size": 15.5, "mean_absolute_difference_in_changes_between_members_as_percent_of_their_mean_size": 29.2}, "RPBE-D3 against r²SCAN+rVV10": {"on_each_member's_sign": {"agree": 3, "disagree": 0}, "on_each_pair's_order": {"agree": 2, "disagree": 0, "too_close_to_tell": 1}, "mean_difference": 0.0233, "mean_absolute_difference_as_percent_of_the_mean_size": 9.9, "mean_absolute_difference_in_changes_between_members_as_percent_of_their_mean_size": 12.5}, "HSE06-D3 against r²SCAN+rVV10": {"on_each_member's_sign": {"agree": 3, "disagree": 0}, "on_each_pair's_order": {"agree": 2, "disagree": 0, "too_close_to_tell": 1}, "mean_difference": 0.03, "mean_absolute_difference_as_percent_of_the_mean_size": 12.7, "mean_absolute_difference_in_changes_between_members_as_percent_of_their_mean_size": 25.0}, "ωB97M-V against r²SCAN+rVV10": {"on_each_member's_sign": {"agree": 3, "disagree": 0}, "on_each_pair's_order": {"agree": 2, "disagree": 0, "too_close_to_tell": 1}, "mean_difference": 0.0133, "mean_absolute_difference_as_percent_of_the_mean_size": 5.6, "mean_absolute_difference_in_changes_between_members_as_percent_of_their_mean_size": 4.2}}}]}